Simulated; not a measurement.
{"formula": "Mg3Rh2Ga2", "space_group": "R-3m", "property": "orbital make-up of the electronic states", "method": {"name": "r²SCAN, with Löwdin's projections of the states", "program": "our DFT code", "known_error": "In our tests on 61 crystals, our DFT code and VASP agreed within 0.05 eV on a centre and 1 point on a share nine times in ten, but another choice of orbitals often changes a share by 10 to 60% of itself, and typically moves a centre by 0.1 eV, or by 0.3 for an early metal's d and 0.7 for a metal's p."}, "notes": ["Our DFT code projects the states on free atoms' orbitals, made orthogonal by Löwdin's method, and our own script averages over energy, so counts and shares are approximate.", "A shell's centre is the mean energy of the middle 80% of its filled states, over all its element's atoms, and its marks are the means around their 10% and 90% points. Its count includes its share of the bonds, so a formally empty shell has one too.", "Energies are from the Fermi level, and states are counted down to −12 eV, or −17 for Ga 4s and Ga 4p. A shell may have gaps between its marks, so its centre is a mean and needn't be a level. Weight in a distant band can pull a mark far out, and the centre too.", "Densities of states are of both spins, and are converged to about 5%, except beside narrow peaks and in dips. Those at the Fermi level are averaged over about 0.1 eV, so beside a steep edge they take in its tail.", "The rest of the states lies in shells that aren't named, such as most elements' outer s, or in no orbital, as between the atoms. Most metals' empty p shells aren't projected on, so their neighbours' counts and shares take in part of that weight."], "values": {"filled_shells": {"Rh 4d": {"electrons_per_atom": 8.7, "centre_eV": -2.6, "lower_mark_eV": -4.3, "upper_mark_eV": -1.4}, "Ga 4s": {"electrons_per_atom": 1.4, "centre_eV": -7.0, "lower_mark_eV": -8.7, "upper_mark_eV": -2.9}, "Ga 4p": {"electrons_per_atom": 2.7, "centre_eV": -3.21, "lower_mark_eV": -5.7, "upper_mark_eV": -0.6}}, "states_at_the_fermi_level_per_eV_per_atom": 0.43, "mean_states_per_eV_per_atom_in_ranges_from_the_fermi_level": {"−1.5 to 0 eV": 0.36, "−0.3 to 0 eV": 0.44, "0 to 0.3 eV": 0.43, "0 to 1.5 eV": 0.3}, "shares_at_the_fermi_level_percent": {"Ga 4p": 41, "Rh 4d": 40, "Ga 4s": 4, "the rest": 15}, "states_at_the_fermi_level_per_eV_per_atom_of_its_element": {"Rh 4d": 0.6, "Ga 4s": 0.064, "Ga 4p": 0.6}}, "structure": {"cell": {"a": 4.362, "c": 20.792}, "sites": [["Mg", "3a", 0, 0, 0], ["Mg", "6c", 0, 0, 0.135], ["Rh", "6c", 0, 0, 0.2694], ["Ga", "6c", 0, 0, 0.4]], "relaxed_in": "r²SCAN", "starting_structure": "a guess, made by putting other elements into another crystal's structure, and relaxing or resizing it with learned potentials"}, "ground_state": {"method": "r²SCAN", "program": "our DFT code", "energy_above_hull_meV_per_atom": 0, "magnetic_order": "none"}, "notes_on_the_results": {"notes": ["Within 1.5 eV of the Fermi level the density of states, per eV and atom and averaged over about 0.1 eV, is highest (0.52) at the lower end of that range. Within 1.5 eV of the Fermi level it is lowest (0.21) at +1.05 eV."]}, "run_times": {"this_property": ["Our DFT code, r²SCAN single point with density of states (7 atoms, 10×10×10 k-mesh, 18×18×18 k-mesh for the density of states): 20 s on 16 vCPUs (AMD EPYC)."]}}